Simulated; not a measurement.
{"formula": "La7Ag2Te2", "space_group": "Imm2", "property": "a calculation that gave no result", "of": {"calculation": "the analysis of the Fermi level"}, "method": {"name": "the analysis of the Fermi level, for the crystal as relaxed in r²SCAN", "program": "dft"}, "notes": ["The remaining notes are on the crystal's structure and ground state.", "r²SCAN can give a metal moments that are too large, or that the real one lacks, and can choose the wrong order."], "caution": "The crystal's structure or ground state is in some doubt; see the notes after the results.", "structure": {"cell": {"a": 4.256, "b": 17.106, "c": 10.2}, "sites": [["La", "2a", 0, 0, 0], ["La", "4d", 0, 0.119, 0.4104], ["La", "4d", 0, 0.317, 0.6149], ["La", "4d", 0, 0.3589, 0.2451], ["Ag", "4d", 0, 0.2411, 0.9178], ["Te", "2a", 0, 0, 0.6717], ["Te", "2b", 0, 0.5, 0.7534]], "relaxed_in": "r²SCAN", "starting_structure": "a guess, made by putting other elements into another crystal's structure, and relaxing or resizing it with learned potentials"}, "ground_state": {"method": "r²SCAN", "program": "dft", "energy_above_hull_meV_per_atom": 40, "magnetic_order": "antiferromagnetic"}, "notes_on_the_results": {"notes": ["The DFT code has no result, since this run didn't finish.", "The remaining notes are on the crystal's structure and ground state.", "In its magnetic order, a distortion strains the crystal by up to 0.3% and shifts atoms by up to 0.06 Å, which is averaged out in the structure that is given."]}, "run_times": {"this_calculation": ["r²SCAN single point with density of states, with its SCF unconverged (22 atoms, 9×9×9 k-mesh, 16×16×16 k-mesh for the density of states, spin-polarised): 4.7 h on 32 vCPUs (AMD EPYC).", "r²SCAN single point with density of states, out of memory (22 atoms, 9×9×9 k-mesh, 16×16×16 k-mesh for the density of states, spin-polarised): 8 s on 32 vCPUs (AMD EPYC).", "r²SCAN single point with density of states, unfinished (22 atoms, 9×9×9 k-mesh, 16×16×16 k-mesh for the density of states, spin-polarised): 7.1 h on 32 vCPUs (AMD EPYC).", "Together these used 376 vCPU-hours."]}}